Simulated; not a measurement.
{"title": "Ordered monolayers of R–NH₂ (R = 1H,1H,2H,2H-perfluorodecyl) on bare tetragonal W₂N(001), of the β-Mo₂N type, with an N-rich top layer", "method": "Plane-wave PAW DFT in VASP 6.6.1, at 0 K with no vibrations. rev-vdW-DF2 relaxed the structures, and r²SCAN+rVV10, optB88-vdW and BEEF-vdW are single points on those. The three vdW-DFs use VASP's recommended PAW datasets at 500 eV, and r²SCAN+rVV10 harder ones at 600 eV. The single points have real-space projectors, a dipole correction and on a metal a finer mesh of k-points than the relaxations. Smearing is Gaussian, of 0.15 eV on a metal and otherwise 0.03, and energies are extrapolated to none. At each density, rigid molecules with extended chains were packed from random starts, the learned potential PET-MAD-S with D3 relaxed and varied the best of those, and DFT relaxed the lowest few. The free molecule is the lowest of up to four conformers, with its chain extended.", "known_errors": "This kind of calculation missed our marks against measured monolayers, each of which was compared at its measured density, or else at the one with the lowest energy per molecule. For 33 layers the change of work function was off by 0.5 to 0.6 eV (69 to 87%, by the functional), mostly too negative, which is about as poor as guessing one value. Only 8 of those were measured from a clean face, and there rev-vdW-DF2 was off by 0.4 eV (56%). The tilts of 22 were off by 23° (109%), mostly too large. The thicknesses of 13 were off by 18%, and the densities of 18 by 19%, both mostly too small. The energies are unchecked. A second, harder search of 55 random layers found a packing over 0.1 eV lower for 3 of them, by up to 0.3 eV (16%). It moved their changes of work function, which depend strongly on the packing, by about 0.14 eV (12%) on average, and by up to 1.6 eV. Finer k-points moved 16 layers' energies by at most 0.02 eV (0.3% on average). The layer is a perfect crystal with at most three molecules in its cell, on a flat face. So small a cell can space the heads unevenly, which overstates a layer's crowding. A real layer has disordered chains, domains and pinholes, and may rebuild the face, as thiolates do on Cu, Ag and Au by binding adatoms. The search started from the stated form of the head, with acidic protons free to move, so another form may be lower. No barrier to forming the layer, or to its falling apart, was calculated. The energies leave out the entropy that a gas loses on binding, and any solvent, so they don't by themselves say which density forms. ", "face": {"name": "bare tetragonal W₂N(001), of the β-Mo₂N type, with an N-rich top layer", "made": "The slab was cut from the bulk crystal, with 4 atomic layers. The lowest 2 are held at the bulk's places. A wide search with a learned potential then found this form, in which the second layer's N have moved up into the top one. In rev-vdW-DF2, in our DFT code and a larger cell, it's 2.9 eV per nm² lower than the relaxed cut. It keeps the lattice constants of r²SCAN+rVV10, and was relaxed again in each layer's own cell.", "caveat": "This ordered crystal is a model of the cubic phase, whose N atoms are disordered. In r²SCAN+rVV10 this slab can have weak magnetic moments, which may be an artefact of the functional. The values here are with no spin. A layer may bind the face as it was cut so much more strongly as to undo this form, which the search didn't try."}, "molecule": {"formula": "C₁₀H₆F₁₇N", "smiles": "NCCC(F)(F)C(F)(F)C(F)(F)C(F)(F)C(F)(F)C(F)(F)C(F)(F)C(F)(F)F", "R": "1H,1H,2H,2H-perfluorodecyl"}, "equation": "R–NH₂ → RNH₂*", "notation": "* marks what is on the face, and a negative energy is downhill from the clean face and the gas. A tilt is from the face's normal, and the thickness runs from the clean face's highest atom to each molecule's highest, both other than H, and is averaged over the cell's molecules. The change of work function is that of the vacuum level over the face, against that under the slab.", "layers": [{"molecules_per_nm²": 3.64, "area_per_molecule_Å²": 27.5, "molecules_in_the_cell": 2, "k_points": "5×7", "energy_of_the_equation_per_molecule_eV": {"rev-vdW-DF2": -1.96, "r²SCAN+rVV10": -2.32, "optB88-vdW": -2.46, "BEEF-vdW": -1.74}, "energy_per_area_in_rev-vdW-DF2_eV_per_nm²": -7.1, "change_of_work_function_eV": {"rev-vdW-DF2": -0.94, "r²SCAN+rVV10": -0.88, "optB88-vdW": -0.94, "BEEF-vdW": -0.88}, "work_function_of_the_clean_slab_eV": {"rev-vdW-DF2": 4.02, "r²SCAN+rVV10": 3.65, "optB88-vdW": 4.02, "BEEF-vdW": 3.97}, "tilt_of_each_tail_degrees": [30, 30], "thickness_Å": 13.7, "gauche_bonds_within_the_cell's_tails": 0, "each_molecule's_bonds_to_the_face_Å": ["N–W 2.27", "N–W 2.27"], "packings_relaxed_with_the_potential": 80, "DFT's_other_packings_above_it_eV_per_molecule": [0.0, 0.06]}, {"molecules_per_nm²": 2.73, "area_per_molecule_Å²": 36.6, "molecules_in_the_cell": 1, "k_points": "7×7", "energy_of_the_equation_per_molecule_eV": {"rev-vdW-DF2": -1.99, "r²SCAN+rVV10": -2.25, "optB88-vdW": -2.43, "BEEF-vdW": -1.71}, "energy_per_area_in_rev-vdW-DF2_eV_per_nm²": -5.4, "change_of_work_function_eV": {"rev-vdW-DF2": -0.94, "r²SCAN+rVV10": -0.9, "optB88-vdW": -0.93, "BEEF-vdW": -0.89}, "work_function_of_the_clean_slab_eV": {"rev-vdW-DF2": 4.03, "r²SCAN+rVV10": 3.65, "optB88-vdW": 4.02, "BEEF-vdW": 3.98}, "tilt_of_each_tail_degrees": [47], "thickness_Å": 11.6, "gauche_bonds_within_the_cell's_tails": 0, "each_molecule's_bonds_to_the_face_Å": ["N–W 2.27"], "packings_relaxed_with_the_potential": 62, "DFT's_other_packings_above_it_eV_per_molecule": [0.0, 0.0]}, {"molecules_per_nm²": 2.18, "area_per_molecule_Å²": 45.8, "molecules_in_the_cell": 2, "k_points": "4×4", "energy_of_the_equation_per_molecule_eV": {"rev-vdW-DF2": -2.15, "r²SCAN+rVV10": -2.48, "optB88-vdW": -2.58, "BEEF-vdW": -1.88}, "energy_per_area_in_rev-vdW-DF2_eV_per_nm²": -4.7, "change_of_work_function_eV": {"rev-vdW-DF2": -0.75, "r²SCAN+rVV10": -0.72, "optB88-vdW": -0.73, "BEEF-vdW": -0.7}, "work_function_of_the_clean_slab_eV": {"rev-vdW-DF2": 4.01, "r²SCAN+rVV10": 3.65, "optB88-vdW": 4.01, "BEEF-vdW": 3.96}, "tilt_of_each_tail_degrees": [59, 58], "thickness_Å": 9.9, "gauche_bonds_within_the_cell's_tails": 0, "each_molecule's_bonds_to_the_face_Å": ["N–W 2.29", "N–W 2.28"], "packings_relaxed_with_the_potential": 80, "DFT's_other_packings_above_it_eV_per_molecule": [0.04, 0.07]}], "between_the_densities": {"molecules_per_nm²_with_the_lowest_energy_per_molecule": {"rev-vdW-DF2": 2.18, "r²SCAN+rVV10": 2.18, "optB88-vdW": 2.18, "BEEF-vdW": 2.18}, "one_density_is_within_0.05_eV_of_the_lowest_in_every_method": true, "energy_of_each_added_molecule_eV": {"from 2.18 to 2.73 per nm²": {"rev-vdW-DF2": -1.4, "r²SCAN+rVV10": -1.3, "optB88-vdW": -1.8, "BEEF-vdW": -1.0}, "from 2.73 to 3.64 per nm²": {"rev-vdW-DF2": -1.9, "r²SCAN+rVV10": -2.6, "optB88-vdW": -2.5, "BEEF-vdW": -1.8}}, "note": "An added molecule's energy is a small difference between two layers, which magnifies their errors several times."}, "structure_of_one_layer": {"molecules_per_nm²": 3.64, "cell_Å": [[-3.026, 9.077, 0.0], [-6.051, 0.0, 0.0], [0.0, 0.0, 42.0]], "atoms_Å": ["W -6.05 3.03 1.00 held", "N -1.51 1.51 1.14 held", "W 0.00 0.00 1.29 held", "W -4.54 1.51 2.96 held", "N -3.03 0.00 3.10 held", "W -7.56 7.56 3.25 held", "W -6.05 -0.00 5.07", "W -3.01 6.04 5.15", "W -7.55 7.66 7.01", "W -4.51 7.47 6.98", "N -3.07 3.01 7.23", "N -2.93 6.10 7.36", "W -3.03 -0.00 1.00 held", "N -7.56 7.56 1.14 held", "W -6.05 6.05 1.29 held", "W -4.54 7.56 2.96 held", "N -3.03 6.05 3.10 held", "W -4.54 4.54 3.25 held", "W -6.08 6.03 5.07", "W -6.02 3.02 5.18", "W -4.49 4.61 7.01", "W -7.64 4.53 7.00", "N -6.10 -0.00 7.18", "N -6.03 3.02 7.29", "W -3.03 6.05 1.00 held", "N -4.54 4.54 1.14 held", "W -3.03 3.03 1.29 held", "W -1.51 4.54 2.96 held", "N -6.05 3.03 3.10 held", "W -1.51 1.51 3.25 held", "W -3.04 3.02 5.09", "W -2.99 -0.01 5.15", "W -1.56 1.51 6.99", "W -4.48 1.40 7.02", "N -6.11 6.03 7.16", "N -5.96 9.00 7.33", "N -4.69 10.63 9.26", "C -4.02 9.60 10.07", "C -4.09 9.80 11.58", "C -5.48 9.68 12.17", "F -6.07 8.49 11.81", "F -6.32 10.69 11.69", "C -5.48 9.76 13.73", "F -4.83 8.65 14.19", "F -4.73 10.86 14.09", "C -6.87 9.87 14.45", "F -7.49 11.01 14.03", "F -7.63 8.80 14.06", "C -6.79 9.89 16.02", "F -6.20 8.75 16.44", "F -6.02 10.95 16.39", "C -8.18 10.03 16.75", "F -8.98 8.99 16.37", "F -8.77 11.19 16.34", "C -8.10 10.05 18.32", "F -7.32 11.10 18.71", "F -7.51 8.89 18.74", "C -9.49 10.17 19.04", "F -10.15 11.27 18.58", "F -10.24 9.07 18.75", "C -9.41 10.30 20.59", "F -8.86 11.48 20.95", "F -10.68 10.25 21.08", "F -8.70 9.30 21.14", "H -4.37 11.57 9.53", "H -5.71 10.61 9.43", "H -2.95 9.58 9.77", "H -4.44 8.62 9.77", "H -3.46 9.02 12.07", "H -3.67 10.77 11.87", "N -4.46 4.57 9.28", "C -5.63 5.15 9.98", "C -5.59 4.99 11.51", "C -6.98 5.12 12.08", "F -7.75 4.02 11.70", "F -7.64 6.23 11.58", "C -6.99 5.20 13.64", "F -6.35 4.07 14.09", "F -6.23 6.29 13.99", "C -8.38 5.32 14.34", "F -8.99 6.46 13.89", "F -9.15 4.25 13.97", "C -8.31 5.36 15.91", "F -7.70 4.22 16.34", "F -7.54 6.43 16.27", "C -9.70 5.50 16.63", "F -10.49 4.46 16.26", "F -10.28 6.66 16.22", "C -9.61 5.51 18.20", "F -8.84 6.56 18.60", "F -9.02 4.36 18.61", "C -11.00 5.63 18.92", "F -11.67 6.73 18.47", "F -11.74 4.52 18.64", "C -10.93 5.75 20.48", "F -10.39 6.94 20.85", "F -12.19 5.69 20.96", "F -10.20 4.75 21.02", "H -4.37 3.57 9.51", "H -3.59 5.04 9.56", "H -6.53 4.66 9.56", "H -5.71 6.21 9.70", "H -5.20 3.99 11.80", "H -4.93 5.74 11.97"]}, "run_times": ["rev-vdW-DF2 relaxation of a molecule in VASP, with the learned potential PET-MAD-S choosing the steps, 2 runs (34 atoms): 573 to 950 s each on 32 vCPUs (AMD EPYC, Intel Xeon).", "single points of a molecule in VASP, in rev-vdW-DF2, optB88-vdW, BEEF-vdW (34 atoms): 1,063 s on 32 vCPUs (AMD EPYC).", "single points of a molecule in VASP, in r²SCAN+rVV10 (34 atoms): 461 s on 32 vCPUs (AMD EPYC).", "search over packings with the learned potential PET-MAD-S and D3, 2 runs (104 to 128 atoms): 702 to 1,310 s each on 32 vCPUs (AMD EPYC).", "rev-vdW-DF2 relaxation in VASP, with the learned potential PET-MAD-S choosing the steps, 11 runs (58 to 128 atoms): 5,415 to 30,596 s each on 32 vCPUs (AMD EPYC, Intel Xeon).", "rev-vdW-DF2 relaxation in VASP, with the learned potential PET-MAD-S choosing the steps, 4 runs (24 to 36 atoms): 1,638 to 3,814 s each on 16 vCPUs (AMD EPYC, Intel Xeon).", "single points in VASP, in rev-vdW-DF2, optB88-vdW, BEEF-vdW, 6 runs (58 to 128 atoms): 2,458 to 9,891 s each on 32 vCPUs (AMD EPYC, Intel Xeon).", "single points in VASP, in r²SCAN+rVV10, 6 runs (24 to 128 atoms): 2,401 to 9,978 s each on 32 vCPUs (AMD EPYC, Intel Xeon).", "single points in VASP, in rev-vdW-DF2, with spin, 3 runs (58 to 128 atoms): 1,171 to 3,808 s each on 32 vCPUs (AMD EPYC, Intel Xeon).", "single points in VASP, in rev-vdW-DF2, optB88-vdW, BEEF-vdW, 2 runs (24 to 36 atoms): 2,429 to 5,066 s each on 16 vCPUs (AMD EPYC, Intel Xeon).", "search over packings with the learned potential PET-MAD-S and D3 (58 atoms): 268 s on 16 vCPUs (AMD EPYC).", "rev-vdW-DF2 relaxation in VASP, with ASE's BFGS choosing the steps (60 atoms): 5,546 s on 32 vCPUs (AMD EPYC)."]}